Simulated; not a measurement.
{"formula": "MgPdIn", "space_group": "Pnma", "property": "Bader charges", "method": {"name": "r²SCAN, with Bader's analysis of the density", "program": "our DFT code", "known_error": "In our tests on over 100 crystals, our DFT code's and VASP's mean charges of an element differed by 0.01 e in the median, and by about 0.3 e at most, in perchlorates, where our DFT code's match a calculation with all the electrons."}, "notes": ["A Bader charge is not an oxidation state: in a salt it's usually smaller, and in an alloy it also counts how the atoms share the space.", "Our own script averages the atoms' charges, and gives any maximum of the density on a bond between two like atoms of a non-metal or metalloid to those atoms.", "Electrons between the atoms, as in an electride, count as an atom's unless the density has a maximum there."], "structure": {"cell": {"a": 5.808, "b": 4.354, "c": 8.824}, "sites": [["Mg", "4c", 0.0456, 0.25, 0.203], ["Pd", "4c", 0.2335, 0.25, 0.8526], ["In", "4c", 0.1896, 0.25, 0.5464]], "relaxed_in": "r²SCAN", "starting_structure": "a guess, made by putting other elements into another crystal's structure, and relaxing or resizing it with learned potentials"}, "values": {"mean_charges_e": {"Mg": 1.56, "Pd": -1.5, "In": -0.05}, "mean_basin_volumes_Å3": {"Mg": 6.4, "Pd": 26.4, "In": 23.0}}, "ground_state": {"method": "r²SCAN", "program": "our DFT code", "energy_above_hull_meV_per_atom": 14, "magnetic_order": "none"}, "run_times": {"this_property": ["Our DFT code, r²SCAN single point with Bader charges (12 atoms, 384 k-points): 86 s on 4 vCPUs (Intel Xeon)."]}}